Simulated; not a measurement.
{"material": "F-43m ZnS(110) on Pnma LaAsTe(001)", "family": "junctions of semiconductors and insulators", "design": {"substrate": "LaAsTe", "film": "ZnS", "fit": 1}, "method": "One abrupt interface between two stoichiometric slabs in vacuum, at 0 K, with the film strained to the substrate. Indices are on the axes of each space group's standard setting. Each crystal was relaxed beforehand in r²SCAN+rVV10 in VASP. The learned potential PET-MAD ranked its faces and endings, and with D3 chose the arrangement, and but for magnetic metals and some other magnets set the film's thinning and inner displacements and each slab's far face, which DFT holds as they are. r²SCAN+rVV10 in our DFT code (PAW, 480 eV, dipole correction) relaxed up to 6 Å on each side of the interface, and the same atoms of each slab alone, for up to three pairs of endings. The values are those of the pair with the highest work of separation less the cost of its two cuts, which is the potential's less what the bare slabs gain in DFT. Band edges are those of the unstrained bulk crystals in HSE06, plus any spin–orbit shift from r²SCAN in VASP, lined up by the atoms' potentials in each slab's middle, and followed to the interface along any field there.", "check_against_measurements": {"summary": "The valence offsets were compared with published measurements on 103 pairs, whatever face was measured, and the conduction offsets on 40, many of them derived from measured gaps. They were 0.91 and 0.93 eV off (root mean square). Half of the valence offsets were within 0.38 eV, but 19 missed by over 1 eV, and the worst by 3.9 eV. Sorted afterwards, those with a face that is said to be made neutral by a partly filled plane, or with a warning of a field, did no better than predicting no change, and those with a gap of over 6 eV were about 1.2 eV off. The work and the dipole are unchecked. About a fifth of the library was added after this comparison: most of its magnets, ordered alloys and semimetals, every crystal of over 24 atoms, and those with Pr, Nd or a noble gas.", "properties": {"valence offset": {"bar": "missed, with a mean error in a change of 0.92 eV, against a bar of 0.35 and 1.76 for predicting no change", "least_change_taken_as_resolved": "0.95 eV"}, "conduction offset": {"bar": "missed, with a mean error in a change of 0.70 eV, against a bar of 0.35 and 1.42 for predicting no change", "least_change_taken_as_resolved": "0.95 eV"}}}, "known_limit": "Our DFT code often warns that a k-mesh, which is shifted off Γ, lacks the crystal's symmetry. For 107 bulk crystals with that warning, the HSE06 gaps were within 0.1 eV of VASP's. Its effect on the slabs is untested.", "warnings": ["Spin–orbit coupling may close or invert LaAsTe's gap, which these edges don't allow for, so they may be out by a few tenths of an eV.", "Nothing tests how far the two crystals would react in time, or whether this interface could be grown. Other faces, endings or oxygen contents can give very different values."], "substrate": {"formula": "LaAsTe", "space_group": "Pnma", "lattice_lengths_A": [7.898, 4.183, 10.36], "face": "(001)", "cells_in_the_ending": 1, "outer_planes_before_relaxing": "LaTe, As at 1.2 Å, As at 2.0 Å", "on_the_relaxed_bare_face": "each element's outermost atom lies at a depth of 0.0 Å for Te, 0.5 Å for La and 1.1 Å for As", "hse06_gap_eV": 0.46, "r2scan_rvv10_gap_without_spin_orbit_coupling_eV": 0.27, "spin_orbit_coupling_included": true, "bare_ionisation_energy_eV": 4.19, "bare_electron_affinity_eV": 3.73}, "film": {"formula": "ZnS", "space_group": "F-43m", "lattice_lengths_A": [5.37, 5.37, 5.37], "face": "(110)", "cells_in_the_ending": 1, "outer_planes_before_relaxing": "ZnS, ZnS at 1.9 Å", "on_the_relaxed_bare_face": "each element's outermost atom lies at a depth of 0.0 Å for S and 0.6 Å for Zn", "note": "The lattice lengths are the unstrained crystal's, and the bare levels the strained film's.", "hse06_gap_eV": 3.4, "r2scan_rvv10_gap_without_spin_orbit_coupling_eV": 2.7, "spin_orbit_coupling_included": true, "bare_ionisation_energy_eV": 6.79, "bare_electron_affinity_eV": 3.39}, "fit": "5 cells of ZnS(110) on 3 of LaAsTe(001), with [1-11] along [1-10], in 99.1 Å² and 190 atoms; the film is strained by +1.2% and −3.9% in the plane and +1.0% along its normal", "values": {"valence_offset_eV": -2.07, "conduction_offset_eV": 0.87, "work_of_separation_J_per_m2": 0.64, "shortest_distance_across_A": 2.59, "interface_dipole_eV": 0.53, "alignment": "straddling (type I), with the lower conduction edge in LaAsTe and the higher valence edge in LaAsTe"}, "standard_errors": {}, "definitions": {"valence_offset_eV": "The film's valence edge less the substrate's.", "conduction_offset_eV": "The film's conduction edge less the substrate's.", "work_of_separation_J_per_m2": "The energy to part the interface into two relaxed slabs, with the film still strained.", "shortest_distance_across_A": "The shortest distance between an atom of the substrate and one of the film.", "interface_dipole_eV": "How far joining raises the film's levels against the substrate's, from where a common vacuum level puts them."}, "search": ["the learned potential PET-MAD, with D3's dispersion, relaxed 32 placings, and has a work of separation of 0.66 J/m² for this one", "LaAsTe ends, before relaxing and in one cell of its face, in LaTe, As at 1.2 Å, As at 2.0 Å", "ZnS ends, before relaxing and in one cell of its face, in ZnS, ZnS at 1.9 Å"], "other_endings": [], "bonding": "shortest distance across 2.59 Å (Zn–Te, the film's atom first); contacts within 1.17 times their covalent radii and 0.7 Å of both atoms' shortest: Zn–Te 3.0 per nm² at 2.59–2.70 Å, S–La 5.0 per nm² at 2.93–3.30 Å, Zn–La 2.0 per nm² at 3.49–3.54 Å", "structure": {"cell_A": [[4.183, 7.898, 0.0], [-8.367, 7.898, 0.0], [0.0, 0.0, 57.6]], "symbols": "La Te As As Te La La Te As As Te La La Te As As Te La La Te As As Te La La Te As As Te La La Te As As Te La La Te As As Te La La Te As As Te La La Te As As Te La La Te As As Te La La Te As As Te La La Te As As Te La La Te As As Te La La Te As As Te La La Te As As Te La Zn S Zn S Zn S Zn S Zn S Zn S Zn S Zn S Zn S Zn S Zn S Zn S Zn S Zn S Zn S Zn S Zn S Zn S Zn S Zn S Zn S Zn S Zn S Zn S Zn S Zn S Zn S Zn S Zn S Zn S Zn S Zn S Zn S Zn S Zn S Zn S Zn S Zn S Zn S Zn S Zn S Zn S Zn S Zn S Zn S Zn S Zn S Zn S Zn S Zn S", "substrate_atoms": 90, "positions_from_the_learned_potential_A": [[-5.22, 5.45, 7.46], [-3.14, 11.15, 6.87], [-1.05, 8.5, 8.1], [-7.32, 7.23, 9.01], [-1.04, 12.43, 10.4], [-3.14, 10.03, 10.16], [-3.14, 14.03, 12.22], [-1.05, 8.63, 12.27], [-3.14, 11.15, 13.44], [-1.05, 12.55, 14.24], [-7.32, 7.17, 15.4], [-1.05, 9.66, 15.45], [-5.23, 5.71, 17.4], [-3.14, 11.12, 17.45], [-1.05, 8.6, 18.62], [-7.32, 7.2, 19.42], [-1.05, 12.58, 20.58], [-3.14, 10.08, 20.63], [-3.14, 14.03, 22.58], [-1.05, 8.63, 22.64], [-3.14, 11.15, 23.8], [-1.05, 12.55, 24.6], [-7.32, 7.17, 25.76], [-1.05, 9.66, 25.81], [-5.2, 5.73, 27.82], [-3.15, 11.21, 27.73], [-1.33, 8.56, 29.07], [-7.19, 7.28, 29.91], [-0.83, 12.1, 30.72], [-3.27, 10.27, 30.77], [-5.22, 13.35, 7.46], [1.05, 3.26, 6.87], [-5.23, 8.5, 8.1], [1.05, 7.23, 9.01], [-5.23, 12.43, 10.4], [1.05, 2.13, 10.16], [1.05, 6.13, 12.22], [-5.23, 8.63, 12.27], [1.05, 3.25, 13.44], [-5.23, 12.55, 14.24], [1.05, 7.17, 15.4], [-5.23, 9.66, 15.45], [-5.23, 13.61, 17.4], [1.05, 3.22, 17.45], [-5.23, 8.6, 18.62], [1.05, 7.2, 19.42], [-5.23, 12.58, 20.58], [1.05, 2.18, 20.63], [1.05, 6.13, 22.58], [-5.23, 8.63, 22.64], [1.05, 3.25, 23.8], [-5.23, 12.55, 24.6], [1.05, 7.17, 25.76], [-5.23, 9.66, 25.81], [-5.18, 13.6, 27.67], [1.04, 3.3, 27.73], [-5.29, 8.64, 28.95], [1.42, 6.89, 29.75], [-5.48, 13.03, 31.17], [0.98, 2.33, 30.81], [-1.04, 5.45, 7.46], [-3.14, 3.26, 6.87], [3.14, 8.5, 8.1], [-3.14, 7.23, 9.01], [-1.04, 4.53, 10.4], [1.05, 10.03, 10.16], [-3.14, 6.13, 12.22], [3.14, 8.63, 12.27], [-3.14, 3.25, 13.44], [-1.05, 4.65, 14.24], [-3.14, 7.17, 15.4], [-1.05, 1.76, 15.45], [-1.05, 5.71, 17.4], [-3.14, 3.22, 17.45], [3.14, 8.6, 18.62], [-3.14, 7.2, 19.42], [-1.05, 4.68, 20.58], [1.05, 10.08, 20.63], [-3.14, 6.13, 22.58], [3.14, 8.63, 22.64], [-3.14, 3.25, 23.8], [-1.05, 4.65, 24.6], [-3.14, 7.17, 25.76], [-1.05, 1.76, 25.81], [-1.07, 5.76, 27.88], [-3.12, 3.18, 27.77], [3.27, 8.45, 28.99], [-3.26, 7.34, 29.88], [-1.26, 4.41, 30.94], [1.02, 9.6, 30.95], [-1.82, 2.46, 50.14], [0.22, 10.56, 50.73], [-7.05, 8.44, 48.76], [-0.97, 1.0, 48.64], [-1.64, 2.14, 46.72], [-0.57, 4.18, 46.78], [-0.37, 11.61, 44.84], [-0.97, 1.0, 44.84], [-1.63, 2.13, 42.92], [0.28, 10.48, 42.92], [-7.06, 8.45, 41.01], [-0.97, 1.0, 41.01], [-1.63, 2.13, 39.09], [-0.56, 4.16, 39.09], [-7.14, 8.49, 37.25], [-1.03, 1.07, 37.07], [-1.64, 2.2, 35.07], [-0.59, 4.25, 35.07], [-7.24, 8.45, 33.83], [-0.95, 0.99, 33.09], [-4.33, 7.2, 50.14], [-6.47, 7.4, 50.73], [-1.2, 5.28, 48.76], [-3.48, 5.74, 48.64], [-4.15, 6.88, 46.72], [-3.08, 8.91, 46.78], [-7.06, 8.45, 44.84], [-3.48, 5.74, 44.84], [-4.14, 6.87, 42.92], [-6.41, 7.32, 42.92], [-1.21, 5.29, 41.01], [-3.48, 5.74, 41.01], [-4.14, 6.87, 39.09], [-3.07, 8.9, 39.09], [-1.15, 5.27, 37.12], [-3.43, 5.66, 37.26], [-4.1, 6.84, 35.43], [-2.91, 8.8, 35.58], [-1.38, 5.62, 33.23], [-3.59, 6.17, 33.38], [1.52, 4.04, 50.14], [-0.62, 4.24, 50.73], [-3.71, 10.02, 48.76], [-5.99, 10.48, 48.64], [1.71, 3.72, 46.72], [2.78, 5.76, 46.78], [-1.21, 5.29, 44.84], [-5.99, 10.48, 44.84], [1.72, 3.71, 42.92], [-0.56, 4.16, 42.92], [-3.72, 10.03, 41.01], [-5.99, 10.48, 41.01], [1.72, 3.71, 39.09], [2.79, 5.74, 39.09], [-3.76, 10.09, 37.31], [-6.03, 10.51, 37.11], [1.65, 3.74, 35.17], [2.72, 5.77, 35.22], [-3.84, 10.21, 34.22], [-5.91, 10.21, 33.33], [-0.99, 8.78, 50.14], [-3.13, 8.98, 50.73], [2.15, 6.86, 48.76], [-0.13, 7.32, 48.64], [-0.8, 8.46, 46.72], [0.27, 10.49, 46.78], [-3.72, 10.03, 44.84], [-0.14, 7.32, 44.84], [-0.79, 8.45, 42.92], [-3.07, 8.9, 42.92], [2.14, 6.87, 41.01], [-0.14, 7.32, 41.01], [-0.79, 8.45, 39.09], [0.28, 10.48, 39.09], [2.14, 6.89, 37.18], [-0.13, 7.34, 37.14], [-0.6, 8.47, 35.15], [0.26, 10.61, 35.05], [2.13, 6.77, 33.19], [-0.07, 7.54, 33.11], [-3.5, 13.52, 50.14], [2.73, 5.82, 50.73], [-0.36, 11.6, 48.76], [-2.64, 12.06, 48.64], [-3.31, 13.2, 46.72], [-6.42, 7.33, 46.78], [2.14, 6.87, 44.84], [-2.65, 12.06, 44.84], [-3.3, 13.19, 42.92], [2.79, 5.74, 42.92], [-0.37, 11.61, 41.01], [-2.65, 12.06, 41.01], [-3.3, 13.19, 39.09], [-6.41, 7.32, 39.09], [-0.34, 11.55, 37.13], [-2.62, 12.05, 37.21], [-3.42, 13.13, 35.35], [-6.43, 7.2, 35.45], [-0.55, 12.14, 33.38], [-2.88, 12.02, 33.4]], "relaxed_positions_A": [[-5.22, 5.45, 7.46], [-3.14, 11.15, 6.87], [-1.05, 8.5, 8.1], [-7.32, 7.23, 9.01], [-1.04, 12.43, 10.4], [-3.14, 10.03, 10.16], [-3.14, 14.03, 12.22], [-1.05, 8.63, 12.27], [-3.14, 11.15, 13.44], [-1.05, 12.55, 14.24], [-7.32, 7.17, 15.4], [-1.05, 9.66, 15.45], [-5.23, 5.71, 17.4], [-3.14, 11.12, 17.45], [-1.05, 8.6, 18.62], [-7.32, 7.2, 19.42], [-1.05, 12.58, 20.58], [-3.14, 10.08, 20.63], [-3.14, 14.03, 22.58], [-1.05, 8.63, 22.64], [-3.14, 11.15, 23.8], [-1.05, 12.55, 24.6], [-7.32, 7.17, 25.76], [-1.05, 9.66, 25.81], [-5.19, 5.71, 27.77], [-3.16, 11.22, 27.73], [-1.34, 8.54, 29.02], [-7.21, 7.24, 29.91], [-0.84, 12.13, 30.73], [-3.22, 10.19, 30.72], [-5.22, 13.35, 7.46], [1.05, 3.26, 6.87], [-5.23, 8.5, 8.1], [1.05, 7.23, 9.01], [-5.23, 12.43, 10.4], [1.05, 2.13, 10.16], [1.05, 6.13, 12.22], [-5.23, 8.63, 12.27], [1.05, 3.25, 13.44], [-5.23, 12.55, 14.24], [1.05, 7.17, 15.4], [-5.23, 9.66, 15.45], [-5.23, 13.61, 17.4], [1.05, 3.22, 17.45], [-5.23, 8.6, 18.62], [1.05, 7.2, 19.42], [-5.23, 12.58, 20.58], [1.05, 2.18, 20.63], [1.05, 6.13, 22.58], [-5.23, 8.63, 22.64], [1.05, 3.25, 23.8], [-5.23, 12.55, 24.6], [1.05, 7.17, 25.76], [-5.23, 9.66, 25.81], [-5.19, 13.61, 27.67], [1.04, 3.31, 27.76], [-5.3, 8.61, 28.93], [1.4, 6.89, 29.78], [-5.5, 13.05, 31.18], [0.99, 2.31, 30.82], [-1.04, 5.45, 7.46], [-3.14, 3.26, 6.87], [3.14, 8.5, 8.1], [-3.14, 7.23, 9.01], [-1.04, 4.53, 10.4], [1.05, 10.03, 10.16], [-3.14, 6.13, 12.22], [3.14, 8.63, 12.27], [-3.14, 3.25, 13.44], [-1.05, 4.65, 14.24], [-3.14, 7.17, 15.4], [-1.05, 1.76, 15.45], [-1.05, 5.71, 17.4], [-3.14, 3.22, 17.45], [3.14, 8.6, 18.62], [-3.14, 7.2, 19.42], [-1.05, 4.68, 20.58], [1.05, 10.08, 20.63], [-3.14, 6.13, 22.58], [3.14, 8.63, 22.64], [-3.14, 3.25, 23.8], [-1.05, 4.65, 24.6], [-3.14, 7.17, 25.76], [-1.05, 1.76, 25.81], [-1.07, 5.75, 27.85], [-3.12, 3.16, 27.8], [3.3, 8.46, 28.99], [-3.26, 7.27, 29.85], [-1.23, 4.43, 30.93], [1.03, 9.66, 30.9], [-1.83, 2.48, 50.17], [0.21, 10.57, 50.75], [-7.06, 8.46, 48.79], [-0.98, 1.01, 48.67], [-1.64, 2.16, 46.75], [-0.57, 4.19, 46.81], [-0.38, 11.63, 44.87], [-0.98, 1.01, 44.87], [-1.63, 2.15, 42.95], [0.28, 10.49, 42.95], [-7.07, 8.47, 41.03], [-0.98, 1.01, 41.03], [-1.63, 2.15, 39.12], [-0.56, 4.17, 39.12], [-7.15, 8.5, 37.26], [-1.03, 1.08, 37.1], [-1.64, 2.21, 35.08], [-0.6, 4.26, 35.1], [-7.23, 8.43, 33.82], [-0.96, 0.99, 33.11], [-4.34, 7.21, 50.17], [-6.48, 7.41, 50.75], [-1.2, 5.3, 48.79], [-3.49, 5.75, 48.67], [-4.15, 6.89, 46.75], [-3.08, 8.93, 46.81], [-7.07, 8.47, 44.87], [-3.49, 5.75, 44.87], [-4.14, 6.89, 42.95], [-6.42, 7.33, 42.95], [-1.21, 5.31, 41.03], [-3.49, 5.75, 41.03], [-4.14, 6.89, 39.12], [-3.07, 8.91, 39.12], [-1.16, 5.28, 37.13], [-3.45, 5.68, 37.29], [-4.11, 6.84, 35.45], [-2.93, 8.82, 35.58], [-1.39, 5.63, 33.23], [-3.6, 6.17, 33.41], [1.52, 4.05, 50.17], [-0.62, 4.25, 50.75], [-3.71, 10.04, 48.79], [-6.0, 10.49, 48.67], [1.71, 3.74, 46.75], [2.77, 5.77, 46.81], [-1.21, 5.31, 44.87], [-6.0, 10.49, 44.87], [1.72, 3.73, 42.95], [-0.56, 4.17, 42.95], [-3.72, 10.05, 41.03], [-6.0, 10.49, 41.03], [1.72, 3.73, 39.12], [2.79, 5.75, 39.12], [-3.76, 10.09, 37.31], [-6.04, 10.52, 37.15], [1.63, 3.75, 35.2], [2.71, 5.78, 35.25], [-3.84, 10.23, 34.2], [-5.94, 10.24, 33.37], [-0.99, 8.79, 50.17], [-3.13, 8.99, 50.75], [2.14, 6.88, 48.79], [-0.14, 7.33, 48.67], [-0.8, 8.47, 46.75], [0.26, 10.51, 46.81], [-3.72, 10.05, 44.87], [-0.14, 7.33, 44.87], [-0.79, 8.47, 42.95], [-3.07, 8.91, 42.95], [2.13, 6.89, 41.03], [-0.14, 7.33, 41.03], [-0.79, 8.47, 39.12], [0.28, 10.49, 39.12], [2.12, 6.91, 37.2], [-0.13, 7.35, 37.17], [-0.62, 8.48, 35.17], [0.27, 10.62, 35.09], [2.1, 6.77, 33.21], [-0.08, 7.57, 33.13], [-3.5, 13.53, 50.17], [2.72, 5.83, 50.75], [-0.37, 11.62, 48.79], [-2.65, 12.07, 48.67], [-3.31, 13.21, 46.75], [-6.43, 7.35, 46.81], [2.13, 6.89, 44.87], [-2.65, 12.07, 44.87], [-3.3, 13.2, 42.95], [2.79, 5.75, 42.95], [-0.38, 11.63, 41.03], [-2.65, 12.07, 41.03], [-3.3, 13.2, 39.12], [-6.42, 7.33, 39.12], [-0.34, 11.56, 37.14], [-2.63, 12.06, 37.25], [-3.43, 13.13, 35.36], [-6.43, 7.21, 35.47], [-0.55, 12.12, 33.38], [-2.88, 12.05, 33.42]], "largest_force_eV_per_A": 0.048}, "run_times": ["structure search with the learned potential PET-MAD and D3 (190 atoms): 241 s on 16 vCPUs (AMD EPYC).", "r²SCAN+rVV10 potentials and edges of a bulk crystal in our DFT code, 2 runs (2 to 12 atoms): 4 to 10 s each on 16 vCPUs (AMD EPYC, Intel Xeon).", "HSE06 band edges of a bulk crystal in our DFT code, 2 runs (2 to 12 atoms): 9 to 24 s each on 16 vCPUs (AMD EPYC, Intel Xeon).", "r²SCAN+rVV10 relaxation of a slab in our DFT code, 3 runs (90 to 190 atoms): 57 to 757 s each on 16 vCPUs (AMD EPYC).", "r²SCAN+rVV10 single point of a slab in our DFT code, 3 runs (90 to 190 atoms): 67 to 463 s each on 16 vCPUs (AMD EPYC)."]}